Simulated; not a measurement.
{"subject": "Diffusion of Ni along the Σ9 (114)[1-10] symmetric tilt boundary of W (bcc)", "series": ["Solutes and the host's own atoms diffusing along the Σ9 (114)[1-10] symmetric tilt boundary of W (bcc), in which the moving element changes", "Diffusion of Ni along grain boundaries of W (bcc), in which the boundary changes", "Diffusion of Ni along the Σ9 (114)[1-10] symmetric tilt boundary of metals, in which the host changes"], "method": "Plane-wave PAW r²SCAN, at a cutoff of 480 eV, with no spin–orbit coupling, zero-point energy, tunnelling or entropy. The periodic cell has 136 sites and one defect, 9.0 Å from its images. Its size is fixed, as are the atoms at its second boundary, 13.0 Å away. The perfect crystal's cell has 128 sites, and meshes that are about as dense. A learned potential proposed the defect's forms and the hops between them, some of several atoms at once, within about 4.5 Å of the boundary. An optimiser of ours then relaxed on r²SCAN's forces the forms that might be lowest, and the forms and saddles of the lowest routes, aiming at 0.03 eV/Å, on 4 k-points and with a Gaussian smearing of 0.25 eV. It passed by those of the host's hops that the potential, corrected by the case's DFT results, put about 0.3 eV or more under their route's top. Each relaxed hop was traced from end to end, in steps that move no atom by more than about 1 Å, so a short one may have no points but its ends and its top. No frequencies were calculated. Each energy is a single point on 24 k-points, with a search for lower electronic states, extrapolated from a smearing of 0.15 eV. There the program solves a few k-points and interpolates to the rest, and the search's trials take a coarser mesh. The other methods are such single points on r²SCAN's deciding structures, on 24 k-points, scaled to their own volume of W: PBEsol (360 eV, lengths × 0.9952) and RPBE (360 eV, lengths × 1.0091). Lengths, charges and moments are r²SCAN's. A route is a chain of hops that carries Ni on without end, at least partly along the named direction, and its migration barrier is its highest point over that defect's lowest form. A guest and its vacancy or extra atom travel together, within about half the cell's width, so routes on which they part are left out. Each activation energy counts from the lowest state in its own cell, so where the boundary binds the mover it can have a higher one than the crystal and still carry more. An activation energy adds the cost of forming that defect from the lowest state of Ni in the same cell, with the host's atoms taken from or given to the perfect crystal.", "known_errors": "In random cases without a gap, a second search, twice as hard and on another potential, changed the easiest direction's value by 0.03 eV on average (2% of the mean value), and by over 0.1 eV in 4 of 32, and the other direction's by 0.02 eV on average (1% of the mean value), and by over 0.1 eV in 3 of 32. In tests, mostly of metals' grain boundaries, a new search in a cell of about twice the area changed the easiest direction's value by 0.15 eV on average (8% of the mean value), and by over 0.1 eV in 7 of 12, and the other direction's by 0.13 eV on average (6% of the mean value), and by over 0.1 eV in 3 of 11. One ordered boundary or interface at 0 K isn't a real one, which is more disordered and has many routes.", "lab_check": "This sort missed its lab check, of activation energies in metals. Differences between guests in one metal were off by 0.41 eV, or 148% of their measured size. Differences between metals' self-diffusion were off by 0.50 eV, or 54% of their measured size. Most guests' measurements are of the triple product, which includes segregation, and were compared with the route's top over the guest in the perfect crystal. The median of three of our higher-energy boundaries stood for a polycrystal. Each was taken in its easiest direction, though a real polycrystal needs the harder ones too.", "clean_boundary": {"method": "r²SCAN", "crystal": "bcc", "sigma": 9, "disorientation_deg": 38.94, "energy_J_m2": 2.654, "excess_volume_A": 0.35, "work_of_separation_J_m2": 5.47, "roomiest_hole_radius_A": 2.22, "roomiest_hole_radius_in_the_bulk_A": 1.77, "repeat_in_coincidence_cells": 1, "found_by": "A search of 4,197 trials on interatomic potentials, ranked by the learned PET-MAD, varied the grains' slide, the boundary's number of atoms and its repeat, at the crystal's composition. r²SCAN relaxed the lowest candidates, and this is the lowest of those that ended soundly, or the simplest that ties with it."}, "doubts": ["Some of these results are doubtful; see the notes after them."], "in_the_perfect_crystal": [{"defect": "Ni on a site", "searched": {"PET-MAD": {"starts": 5, "forms": 1}, "r²SCAN": {"forms": 1}}, "forms": [{"form": "A", "Ni": {"neighbours_A": {"W": [2.73, 2.73, 2.74, 2.74, 2.74, 2.74, 2.74, 2.74, 3.13, 3.13, 3.13, 3.13, 3.13, 3.13]}, "next_atom_beyond_those_A": 4.47, "Voronoi_volume_A3": 15.7, "from_the_nearest_W_site_A": 0.0, "Bader_charge_e": -0.32, "moment_muB": 0.0}, "over_the_lowest_form_eV": {"r²SCAN": 0.0}}], "lowest_form_over_the_lowest_state_of_Ni_here_eV": {"r²SCAN": 0.0, "PBEsol": 0.0, "RPBE": 0.0}}, {"defect": "Ni in place of W, with one W vacancy", "searched": {"PET-MAD": {"starts": 25, "forms": 5, "paths": 15}, "r²SCAN": {"forms": 2, "paths": 2}}, "forms": [{"form": "A", "Ni": {"neighbours_A": {"W": [2.72, 2.72, 2.72, 2.73, 2.73, 2.73, 2.77, 3.08, 3.08, 3.08, 3.16, 3.16, 3.16]}, "next_atom_beyond_those_A": 4.41, "Voronoi_volume_A3": 17.1, "from_the_nearest_W_site_A": 0.04, "Bader_charge_e": -0.33, "moment_muB": 0.0}, "emptiest_W_site_before_it_was_emptied": {"neighbours_A": {"W": [2.74, 2.74, 2.74, 2.74, 2.74, 2.74, 2.74, 2.74, 3.17, 3.17, 3.17, 3.17, 3.17, 3.17]}, "next_atom_beyond_those_A": 4.48, "Voronoi_volume_A3": 15.9}, "nearest_atom_to_that_site_now_A": 2.68, "Ni_to_that_A": 2.7, "over_the_lowest_form_eV": {"r²SCAN": 0.0}}, {"form": "B", "Ni": {"neighbours_A": {"W": [2.67, 2.67, 2.68, 2.68, 2.77, 2.77, 2.78, 2.78, 3.11, 3.12, 3.13, 3.14, 3.22]}, "next_atom_beyond_those_A": 4.39, "Voronoi_volume_A3": 15.8, "from_the_nearest_W_site_A": 0.07, "Bader_charge_e": -0.43, "moment_muB": 0.0}, "emptiest_W_site_before_it_was_emptied": {"neighbours_A": {"W": [2.74, 2.74, 2.74, 2.74, 2.74, 2.74, 2.74, 2.74, 3.17, 3.17, 3.17, 3.17, 3.17, 3.17]}, "next_atom_beyond_those_A": 4.48, "Voronoi_volume_A3": 15.9}, "nearest_atom_to_that_site_now_A": 2.7, "Ni_to_that_A": 3.1, "over_the_lowest_form_eV": {"r²SCAN": 0.36}}], "lowest_form_over_the_lowest_state_of_Ni_here_eV": {"r²SCAN": 3.32, "PBEsol": 3.19, "RPBE": 2.97}, "main_hops": [{"hop": 1, "between_forms": ["A", "A"], "atoms_that_move_A": [["Ni", 2.66]], "Ni_at_the_top": {"neighbours_A": {"W": [2.62, 2.62, 2.63, 2.63, 2.63, 2.63]}, "next_atom_beyond_those_A": 3.39, "Voronoi_volume_A3": 18.9, "Bader_charge_e": -0.23, "moment_muB": 0.72}, "top_over_its_two_ends_eV": {"r²SCAN": [0.78, 0.78]}, "top_over_the_lowest_form_eV": {"r²SCAN": 0.78}}, {"hop": 2, "between_forms": ["A", "B"], "atoms_that_move_A": [["W", 2.64]], "W_at_the_top": {"neighbours_A": {"Ni": [2.59], "W": [2.61, 2.61, 2.73, 2.73, 2.75]}, "next_atom_beyond_those_A": 3.12, "Voronoi_volume_A3": 19.2, "Bader_charge_e": 0.17, "moment_muB": 0.0}, "top_over_its_two_ends_eV": {"r²SCAN": [1.75, 1.39]}, "top_over_the_lowest_form_eV": {"r²SCAN": 1.75}}], "lowest_route_in_any_direction": {"hops_in_a_repeat": 5, "repeat_A": 2.74, "highest_hop": 2, "migration_barrier_eV": {"r²SCAN": 1.75, "PBEsol": 1.58, "RPBE": 1.56}}}, {"defect": "Ni as an interstitial, or on a site beside an interstitial W atom", "searched": {"PET-MAD": {"starts": 34, "forms": 1, "paths": 42}, "r²SCAN": {"forms": 1, "paths": 2}}, "forms": [{"form": "A", "Ni": {"neighbours_A": {"W": [2.16, 2.16, 2.16, 2.16]}, "next_atom_beyond_those_A": 2.83, "Voronoi_volume_A3": 12.1, "from_the_nearest_W_site_A": 1.77, "Bader_charge_e": -0.89, "moment_muB": 0.0}, "over_the_lowest_form_eV": {"r²SCAN": 0.0}}], "lowest_form_over_the_lowest_state_of_Ni_here_eV": {"r²SCAN": 5.7, "PBEsol": 5.69, "RPBE": 5.55}, "main_hops": [{"hop": 1, "between_forms": ["A", "A"], "atoms_that_move_A": [["Ni", 1.12]], "Ni_at_the_top": {"neighbours_A": {"W": [2.09, 2.16, 2.16, 2.44, 2.46]}, "next_atom_beyond_those_A": 2.97, "Voronoi_volume_A3": 12.5, "Bader_charge_e": -0.82, "moment_muB": 0.0}, "top_over_its_two_ends_eV": {"r²SCAN": [0.11, 0.11]}, "top_over_the_lowest_form_eV": {"r²SCAN": 0.11}}], "lowest_route_in_any_direction": {"hops_in_a_repeat": 4, "repeat_A": 3.17, "highest_hop": 1, "migration_barrier_eV": {"r²SCAN": 0.11, "PBEsol": 0.1, "RPBE": 0.09}}}], "at_the_boundary": [{"defect": "Ni on a site", "searched": {"PET-MAD": {"starts": 28, "forms": 12}, "r²SCAN": {"forms": 1}}, "forms": [{"form": "A", "Ni": {"height_A": 0.06, "neighbours_A": {"W": [2.48, 2.52, 2.64, 2.64, 2.66, 2.66, 2.67, 2.92, 2.93, 2.94, 2.94]}, "next_atom_beyond_those_A": 4.23, "Voronoi_volume_A3": 14.4, "from_the_nearest_W_site_A": 0.01, "Bader_charge_e": -0.7, "moment_muB": -0.0}, "over_the_lowest_form_eV": {"r²SCAN": 0.0}}], "lowest_form_over_the_lowest_state_of_Ni_here_eV": {"r²SCAN": 0.0, "PBEsol": 0.0, "RPBE": 0.0}}, {"defect": "Ni in place of W, with one W vacancy", "searched": {"PET-MAD": {"starts": 282, "forms": 302, "paths": 734}, "r²SCAN": {"forms": 20, "paths": 8, "further_tops_looked_at": 22}}, "forms": [{"form": "A", "Ni": {"height_A": 0.06, "neighbours_A": {"W": [2.51, 2.53, 2.63, 2.63, 2.64, 2.64, 2.7, 2.88, 2.91, 2.92, 2.92]}, "next_atom_beyond_those_A": 4.24, "Voronoi_volume_A3": 14.3, "from_the_nearest_W_site_A": 0.02, "Bader_charge_e": -0.71, "moment_muB": 0.0}, "emptiest_W_site_before_it_was_emptied": {"height_A": 1.31, "neighbours_A": {"W": [2.68, 2.68, 2.69, 2.69, 2.69, 2.69, 2.76, 3.11, 3.17, 3.2, 3.2, 3.46, 3.46]}, "next_atom_beyond_those_A": 4.25, "Voronoi_volume_A3": 16.9}, "nearest_atom_to_that_site_now_A": 1.5, "Ni_to_that_A": 6.26, "host_atoms_well_off_their_sites": 1, "over_the_lowest_form_eV": {"r²SCAN": 0.0}}, {"form": "B", "Ni": {"height_A": 1.32, "neighbours_A": {"W": [2.31, 2.48, 2.49, 2.54, 2.55, 2.73, 2.75, 2.93, 2.94]}, "next_atom_beyond_those_A": 3.22, "Voronoi_volume_A3": 14.2, "from_the_nearest_W_site_A": 0.92, "Bader_charge_e": -0.67, "moment_muB": 0.0}, "emptiest_W_site_before_it_was_emptied": {"height_A": 1.31, "neighbours_A": {"W": [2.68, 2.68, 2.69, 2.69, 2.69, 2.69, 2.76, 3.11, 3.17, 3.2, 3.2, 3.46, 3.46]}, "next_atom_beyond_those_A": 4.25, "Voronoi_volume_A3": 16.9}, "nearest_atom_to_that_site_now_A": 1.48, "Ni_to_that_A": 4.43, "host_atoms_well_off_their_sites": 2, "over_the_lowest_form_eV": {"r²SCAN": 0.08}}, {"form": "C", "Ni": {"height_A": 0.01, "neighbours_A": {"W": [2.43, 2.52, 2.54, 2.6, 2.66, 2.68, 2.83, 2.91, 3.05, 3.07, 3.07]}, "next_atom_beyond_those_A": 4.1, "Voronoi_volume_A3": 15.0, "from_the_nearest_W_site_A": 0.07, "Bader_charge_e": -0.65, "moment_muB": 0.0}, "emptiest_W_site_before_it_was_emptied": {"height_A": 2.02, "neighbours_A": {"W": [2.59, 2.67, 2.68, 2.72, 2.72, 2.79, 3.11, 3.11, 3.15, 3.2, 3.2, 3.31, 3.31]}, "next_atom_beyond_those_A": 4.14, "Voronoi_volume_A3": 17.3}, "nearest_atom_to_that_site_now_A": 1.57, "Ni_to_that_A": 4.35, "host_atoms_well_off_their_sites": 1, "over_the_lowest_form_eV": {"r²SCAN": 0.14}}, {"form": "D", "Ni": {"height_A": 0.06, "neighbours_A": {"W": [2.47, 2.52, 2.62, 2.62, 2.65, 2.66, 2.7, 2.87, 2.88, 2.95, 2.96]}, "next_atom_beyond_those_A": 4.22, "Voronoi_volume_A3": 14.2, "from_the_nearest_W_site_A": 0.05, "Bader_charge_e": -0.68, "moment_muB": 0.0}, "emptiest_W_site_before_it_was_emptied": {"height_A": 0.05, "neighbours_A": {"W": [2.59, 2.63, 2.68, 2.69, 2.69, 2.69, 2.69, 2.98, 3.01, 3.08, 3.08]}, "next_atom_beyond_those_A": 4.28, "Voronoi_volume_A3": 15.6}, "nearest_atom_to_that_site_now_A": 2.24, "Ni_to_that_A": 5.21, "over_the_lowest_form_eV": {"r²SCAN": 0.21}}, {"form": "E", "Ni": {"height_A": 1.33, "neighbours_A": {"W": [2.53, 2.54, 2.57, 2.65, 2.66, 2.72, 2.87, 2.93, 3.02, 3.16]}, "next_atom_beyond_those_A": 3.31, "Voronoi_volume_A3": 16.0, "from_the_nearest_W_site_A": 0.15, "Bader_charge_e": -0.59, "moment_muB": 0.0}, "emptiest_W_site_before_it_was_emptied": {"height_A": 0.05, "neighbours_A": {"W": [2.59, 2.63, 2.68, 2.69, 2.69, 2.69, 2.69, 2.98, 3.01, 3.08, 3.08]}, "next_atom_beyond_those_A": 4.28, "Voronoi_volume_A3": 15.6}, "nearest_atom_to_that_site_now_A": 2.22, "Ni_to_that_A": 2.61, "over_the_lowest_form_eV": {"r²SCAN": 0.65}}, {"form": "F", "Ni": {"height_A": 0.07, "neighbours_A": {"W": [2.48, 2.54, 2.61, 2.62, 2.64, 2.64, 2.67, 2.85, 2.91, 2.96, 2.96]}, "next_atom_beyond_those_A": 4.25, "Voronoi_volume_A3": 14.2, "from_the_nearest_W_site_A": 0.04, "Bader_charge_e": -0.67, "moment_muB": 0.0}, "emptiest_W_site_before_it_was_emptied": {"height_A": 1.31, "neighbours_A": {"W": [2.68, 2.68, 2.69, 2.69, 2.69, 2.69, 2.76, 3.11, 3.17, 3.2, 3.2, 3.46, 3.46]}, "next_atom_beyond_those_A": 4.25, "Voronoi_volume_A3": 16.9}, "nearest_atom_to_that_site_now_A": 2.43, "Ni_to_that_A": 4.4, "over_the_lowest_form_eV": {"r²SCAN": 0.71}}, {"form": "G", "Ni": {"height_A": 1.21, "neighbours_A": {"W": [2.51, 2.67, 2.67, 2.74, 2.85, 2.85, 2.88, 3.0, 3.0]}, "next_atom_beyond_those_A": 3.3, "Voronoi_volume_A3": 17.8, "from_the_nearest_W_site_A": 0.96, "Bader_charge_e": -0.42, "moment_muB": 0.0}, "emptiest_W_site_before_it_was_emptied": {"height_A": 2.02, "neighbours_A": {"W": [2.59, 2.67, 2.68, 2.72, 2.72, 2.79, 3.11, 3.11, 3.15, 3.2, 3.2, 3.31, 3.31]}, "next_atom_beyond_those_A": 4.14, "Voronoi_volume_A3": 17.3}, "nearest_atom_to_that_site_now_A": 1.67, "Ni_to_that_A": 1.82, "host_atoms_well_off_their_sites": 1, "over_the_lowest_form_eV": {"r²SCAN": 1.26}}, {"form": "H", "Ni": {"height_A": 2.15, "neighbours_A": {"W": [2.5, 2.57, 2.61, 2.61, 2.64, 2.77, 2.97, 3.03, 3.06]}, "next_atom_beyond_those_A": 3.23, "Voronoi_volume_A3": 16.1, "from_the_nearest_W_site_A": 0.14, "Bader_charge_e": -0.49, "moment_muB": 0.0}, "emptiest_W_site_before_it_was_emptied": {"height_A": 0.05, "neighbours_A": {"W": [2.59, 2.63, 2.68, 2.69, 2.69, 2.69, 2.69, 2.98, 3.01, 3.08, 3.08]}, "next_atom_beyond_those_A": 4.28, "Voronoi_volume_A3": 15.6}, "nearest_atom_to_that_site_now_A": 2.2, "Ni_to_that_A": 4.51, "over_the_lowest_form_eV": {"r²SCAN": 1.27}}], "lowest_form_over_the_lowest_state_of_Ni_here_eV": {"r²SCAN": 1.83, "PBEsol": 1.75, "RPBE": 1.68}, "main_hops": [{"hop": 1, "between_forms": ["C", "E"], "atoms_that_move_A": [["Ni", 2.55], ["W", 1.4]], "Ni_at_the_top": {"height_A": 0.7, "neighbours_A": {"W": [2.37, 2.37, 2.49, 2.56, 2.6]}, "next_atom_beyond_those_A": 2.9, "Voronoi_volume_A3": 16.0, "Bader_charge_e": -0.59, "moment_muB": 0.0}, "top_over_its_two_ends_eV": {"r²SCAN": [1.5, 1.0]}, "top_over_the_lowest_form_eV": {"r²SCAN": 1.65}}, {"hop": 2, "between_forms": ["F", "D"], "atoms_that_move_A": [["W", 2.43]], "W_at_the_top": {"height_A": 0.68, "neighbours_A": {"W": [2.44, 2.52, 2.64, 2.79, 2.89, 3.05]}, "next_atom_beyond_those_A": 3.18, "Voronoi_volume_A3": 18.8, "Bader_charge_e": -0.13, "moment_muB": -0.0}, "top_over_its_two_ends_eV": {"r²SCAN": [1.32, 1.81]}, "top_over_the_lowest_form_eV": {"r²SCAN": 2.02}}, {"hop": 3, "between_forms": ["G", "H"], "atoms_that_move_A": [["W", 2.52], ["Ni", 1.92]], "Ni_at_the_top": {"height_A": 1.7, "neighbours_A": {"W": [2.56, 2.59, 2.59, 2.77, 2.77, 2.93, 3.02, 3.06, 3.18]}, "next_atom_beyond_those_A": 3.52, "Voronoi_volume_A3": 18.1, "Bader_charge_e": -0.35, "moment_muB": -0.0}, "top_over_its_two_ends_eV": {"r²SCAN": [1.82, 1.81]}, "top_over_the_lowest_form_eV": {"r²SCAN": 3.08}}], "lowest_route_along_[1-10]": {"hops_in_a_repeat": 8, "repeat_A": {"[1-10]": 4.48, "[22-1]": 0.0}, "highest_hop": 2, "migration_barrier_eV": {"r²SCAN": 2.02, "PBEsol": 1.97, "RPBE": 1.91}}, "lowest_route_along_[22-1]": {"hops_in_a_repeat": 15, "repeat_A": {"[1-10]": 2.24, "[22-1]": 4.75}, "highest_hop": 3, "migration_barrier_eV": {"r²SCAN": 3.08, "PBEsol": 2.96, "RPBE": 2.72}}}, {"defect": "Ni as an interstitial, or on a site beside an interstitial W atom", "searched": {"PET-MAD": {"starts": 194, "forms": 92, "paths": 792}, "r²SCAN": {"forms": 19, "paths": 11, "further_tops_looked_at": 98}}, "forms": [{"form": "A", "Ni": {"height_A": 0.07, "neighbours_A": {"W": [2.3, 2.46, 2.48, 2.48, 2.49, 2.54, 2.71]}, "next_atom_beyond_those_A": 3.17, "Voronoi_volume_A3": 14.3, "from_the_nearest_W_site_A": 1.5, "Bader_charge_e": -0.68, "moment_muB": 0.0}, "host_atoms_well_off_their_sites": 1, "over_the_lowest_form_eV": {"r²SCAN": 0.0}}, {"form": "B", "Ni": {"height_A": 0.07, "neighbours_A": {"W": [2.3, 2.46, 2.47, 2.48, 2.49, 2.54, 2.71]}, "next_atom_beyond_those_A": 3.19, "Voronoi_volume_A3": 14.3, "from_the_nearest_W_site_A": 1.5, "Bader_charge_e": -0.68, "moment_muB": 0.0}, "host_atoms_well_off_their_sites": 1, "over_the_lowest_form_eV": {"r²SCAN": 0.03}}, {"form": "C", "Ni": {"height_A": 1.4, "neighbours_A": {"W": [2.21, 2.31, 2.5, 2.5, 2.59, 2.68, 2.78]}, "next_atom_beyond_those_A": 3.0, "Voronoi_volume_A3": 13.8, "from_the_nearest_W_site_A": 1.05, "Bader_charge_e": -0.74, "moment_muB": 0.0}, "W_atom_farthest_off_a_site": {"height_A": 0.8, "neighbours_A": {"Ni": [2.21], "W": [2.6, 2.66, 2.66, 2.74, 2.76, 2.96]}, "next_atom_beyond_those_A": 3.14, "Voronoi_volume_A3": 16.0, "from_the_nearest_W_site_A": 1.16}, "Ni_to_that_A": 2.21, "host_atoms_well_off_their_sites": 1, "over_the_lowest_form_eV": {"r²SCAN": 0.95}}, {"form": "D", "Ni": {"height_A": 1.37, "neighbours_A": {"W": [2.4, 2.43, 2.47, 2.62, 2.62, 2.64, 2.64]}, "next_atom_beyond_those_A": 2.91, "Voronoi_volume_A3": 14.2, "from_the_nearest_W_site_A": 1.07, "Bader_charge_e": -0.73, "moment_muB": -0.0}, "W_atom_farthest_off_a_site": {"height_A": 0.66, "neighbours_A": {"W": [2.4, 2.47, 2.71, 2.71, 2.93, 2.93, 2.93, 2.99, 3.06, 3.07], "Ni": [2.43]}, "next_atom_beyond_those_A": 3.75, "Voronoi_volume_A3": 15.2, "from_the_nearest_W_site_A": 1.49}, "Ni_to_that_A": 2.43, "host_atoms_well_off_their_sites": 1, "over_the_lowest_form_eV": {"r²SCAN": 1.15}}, {"form": "E", "Ni": {"height_A": 1.25, "neighbours_A": {"W": [2.4, 2.53, 2.56, 2.7, 2.7, 2.71, 2.71, 2.89, 2.89]}, "next_atom_beyond_those_A": 3.15, "Voronoi_volume_A3": 14.9, "from_the_nearest_W_site_A": 0.52, "Bader_charge_e": -0.57, "moment_muB": 0.0}, "W_atom_farthest_off_a_site": {"height_A": 0.98, "neighbours_A": {"W": [2.37, 2.49, 2.61, 2.61, 2.65, 2.76, 2.86]}, "next_atom_beyond_those_A": 3.08, "Voronoi_volume_A3": 15.7, "from_the_nearest_W_site_A": 1.34}, "Ni_to_that_A": 3.85, "host_atoms_well_off_their_sites": 2, "over_the_lowest_form_eV": {"r²SCAN": 2.95}}], "lowest_form_over_the_lowest_state_of_Ni_here_eV": {"r²SCAN": 0.06, "PBEsol": 0.07, "RPBE": 0.01}, "main_hops": [{"hop": 1, "between_forms": ["A", "C"], "atoms_that_move_A": [["Ni", 1.97], ["W", 1.21]], "Ni_at_the_top": {"height_A": 0.92, "neighbours_A": {"W": [2.2, 2.28]}, "next_atom_beyond_those_A": 2.53, "Voronoi_volume_A3": 14.8, "Bader_charge_e": -0.58, "moment_muB": 0.0}, "top_over_its_two_ends_eV": {"r²SCAN": [1.77, 0.82]}, "top_over_the_lowest_form_eV": {"r²SCAN": 1.77}}, {"hop": 2, "between_forms": ["E", "D"], "atoms_that_move_A": [["W", 2.56], ["W", 2.23], ["W", 1.86], ["Ni", 1.55]], "Ni_at_the_top": {"height_A": 1.68, "neighbours_A": {"W": [2.56, 2.62, 2.62, 2.64, 2.69, 2.69, 2.76, 2.76, 2.89, 3.11, 3.12]}, "next_atom_beyond_those_A": 3.38, "Voronoi_volume_A3": 14.9, "Bader_charge_e": -0.45, "moment_muB": 0.0}, "top_over_its_two_ends_eV": {"r²SCAN": [1.17, 2.97]}, "top_over_the_lowest_form_eV": {"r²SCAN": 4.12}}], "lowest_route_along_[1-10]": {"hops_in_a_repeat": 5, "repeat_A": {"[1-10]": 4.48, "[22-1]": 0.0}, "highest_hop": 1, "migration_barrier_eV": {"r²SCAN": 1.77, "PBEsol": 1.73, "RPBE": 1.7}}, "lowest_route_along_[22-1]": {"hops_in_a_repeat": 5, "repeat_A": {"[1-10]": 2.24, "[22-1]": 4.75}, "highest_hop": 2, "migration_barrier_eV": {"r²SCAN": 4.12, "PBEsol": 3.91, "RPBE": 3.82}}}], "result": {"in the perfect crystal": {"carried_in_r²SCAN_by": "Ni in place of W, with one W vacancy", "activation_energy_eV": {"r²SCAN": 5.07, "PBEsol": 4.77, "RPBE": 4.53}}, "along [1-10]": {"carried_in_r²SCAN_by": "Ni as an interstitial, or on a site beside an interstitial W atom", "activation_energy_eV": {"r²SCAN": 1.82, "PBEsol": 1.81, "RPBE": 1.71}}, "along [22-1]": {"carried_in_r²SCAN_by": "Ni as an interstitial, or on a site beside an interstitial W atom", "activation_energy_eV": {"r²SCAN": 4.17, "PBEsol": 3.98, "RPBE": 3.83}}, "segregation_energy_eV_negative_if_bound": {"r²SCAN": -1.69, "PBEsol": -1.62, "RPBE": -1.44}, "easiest_top_over_the_lowest_state_in_the_perfect_crystal_eV": {"r²SCAN": 0.13, "PBEsol": 0.19, "RPBE": 0.27}, "easiest_direction_less_the_perfect_crystal_eV": {"r²SCAN": -3.25, "PBEsol": -2.96, "RPBE": -2.82}, "agreement": "The methods agree on the sign. In r²SCAN, PBEsol and RPBE the activation energy is lower along the boundary. They span 0.43 eV, or 13% of the largest.", "with_the_segregation_energy_counted": {"about": "That difference plus the segregation energy is the change in the activation energy of the flux of Ni, while it's dilute and in equilibrium with the perfect crystal. A strongly bound one soon fills its sites, and then gains less.", "easiest_direction_less_the_perfect_crystal_eV": {"r²SCAN": -4.94, "PBEsol": -4.58, "RPBE": -4.26}, "agreement": "The methods agree on the sign. In r²SCAN, PBEsol and RPBE that flux has a lower activation energy along the boundary. They span 0.68 eV, or 14% of the largest."}, "log10_rates": {"about": "The common logarithm of (kT/h) exp(−E/kT), per second, with that activation energy as E. The prefactor is assumed, and entropies and correlation are left out, so it may be off by a few powers of ten.", "at_100_C": {"easiest direction": {"r²SCAN": -11.7, "PBEsol": -11.6, "RPBE": -10.2, "spread": 1.5}, "perfect crystal": {"r²SCAN": -55.6, "PBEsol": -51.5, "RPBE": -48.3, "spread": 7.3}}, "at_400_C": {"easiest direction": {"r²SCAN": -0.5, "PBEsol": -0.4, "RPBE": 0.3, "spread": 0.8}, "perfect crystal": {"r²SCAN": -24.8, "PBEsol": -22.6, "RPBE": -20.8, "spread": 4.0}}}}, "structures": {"of": "Ni as an interstitial, or on a site beside an interstitial W atom, at the boundary, relaxed in r²SCAN", "cell_A": [[8.9633, 0.0, 0.0], [0.0, 9.507, 0.0], [0.0, 0.0, 26.0919]], "boundary_at_z_A": 13.05, "symbols": "W W W W W W W W W W W W W W W W W W W W W W W W W W W W W W W W W W W W W W W W W W W W W W W W W W W W W W W W W W W W W W W W W W W W W W W W W W W W W W W W W W W W W W W W W W W W W W W W W W W W W W W W W W W W W W W W W W W W W W W W W W W W W W W W W W W W W W W W Ni", "lowest_form_A": [[-1.12, 2.42, 0.05], [1.12, 4.51, 0.35], [1.12, 1.89, 1.45], [1.12, 1.8, 24.79], [3.36, 2.42, 0.05], [5.6, 4.51, 0.35], [5.6, 1.89, 1.45], [5.6, 1.8, 24.79], [1.12, 7.17, 0.05], [3.36, 9.26, 0.35], [3.36, 6.64, 1.45], [3.36, 6.55, 24.79], [5.6, 7.17, 0.05], [7.84, 9.26, 0.35], [7.84, 6.64, 1.45], [7.84, 6.55, 24.79], [-1.12, 4.04, 2.11], [3.36, 1.35, 2.85], [1.12, 3.48, 3.59], [1.12, 0.82, 4.35], [-1.12, 2.94, 5.08], [3.36, 0.3, 5.82], [1.12, 2.41, 6.57], [-1.12, 4.52, 7.32], [3.36, 1.88, 8.05], [1.12, 4.0, 8.8], [1.12, 1.33, 9.54], [3.36, 0.76, 10.99], [1.17, 2.86, 11.69], [3.37, 2.31, 13.09], [1.12, 0.25, 13.41], [1.17, 2.84, 14.53], [3.37, 0.72, 15.2], [-1.11, 3.43, 15.91], [1.12, 1.27, 16.68], [1.13, 3.94, 17.44], [3.37, 1.82, 18.17], [-1.12, 4.46, 18.91], [1.12, 2.34, 19.66], [3.36, 0.23, 20.41], [-1.12, 2.86, 21.14], [1.12, 0.74, 21.88], [1.12, 3.4, 22.65], [3.36, 1.27, 23.41], [-1.12, 3.98, 24.08], [3.36, 4.04, 2.11], [7.84, 1.34, 2.85], [5.6, 3.48, 3.6], [5.6, 0.82, 4.36], [3.36, 2.94, 5.08], [7.84, 0.3, 5.83], [5.6, 2.41, 6.58], [3.36, 4.52, 7.32], [7.84, 1.89, 8.07], [5.6, 4.0, 8.79], [5.6, 1.33, 9.56], [3.36, 3.47, 10.31], [7.85, 0.78, 11.03], [5.59, 2.9, 11.71], [7.89, 2.38, 13.1], [5.62, 0.32, 13.44], [5.6, 2.87, 14.52], [7.85, 0.72, 15.16], [3.37, 3.41, 15.94], [5.61, 1.28, 16.68], [5.61, 3.93, 17.45], [7.85, 1.82, 18.15], [3.36, 4.45, 18.92], [5.61, 2.34, 19.66], [7.84, 0.23, 20.41], [3.36, 2.86, 21.14], [5.6, 0.74, 21.88], [5.6, 3.4, 22.64], [7.84, 1.27, 23.4], [3.36, 3.98, 24.08], [1.12, 8.8, 2.11], [5.6, 6.1, 2.86], [3.36, 8.23, 3.59], [3.36, 5.57, 4.35], [1.12, 7.69, 5.07], [5.6, 5.05, 5.83], [3.36, 7.17, 6.57], [1.11, 9.27, 7.32], [5.6, 6.64, 8.04], [3.35, 8.76, 8.79], [3.35, 6.11, 9.54], [1.11, 8.23, 10.33], [5.53, 5.56, 10.96], [3.33, 7.71, 11.72], [5.59, 7.16, 13.11], [3.48, 4.96, 13.36], [3.34, 7.65, 14.5], [5.55, 5.51, 15.26], [1.12, 8.16, 15.94], [3.36, 6.05, 16.7], [3.36, 8.7, 17.44], [5.6, 6.58, 18.18], [1.12, 9.21, 18.92], [3.37, 7.1, 19.67], [5.6, 4.99, 20.41], [1.12, 7.62, 21.15], [3.36, 5.49, 21.88], [3.36, 8.16, 22.65], [5.6, 6.02, 23.41], [1.12, 8.73, 24.08], [5.6, 8.8, 2.11], [10.08, 6.1, 2.85], [7.84, 8.23, 3.6], [7.84, 5.57, 4.35], [5.6, 7.69, 5.08], [10.08, 5.05, 5.83], [7.84, 7.17, 6.58], [5.6, 9.27, 7.33], [10.08, 6.64, 8.04], [7.84, 8.76, 8.8], [7.83, 6.1, 9.57], [5.59, 8.24, 10.33], [10.11, 5.55, 10.94], [7.84, 7.71, 11.73], [10.09, 7.11, 13.11], [7.0, 4.96, 13.11], [7.85, 7.63, 14.52], [10.12, 5.51, 15.28], [5.61, 8.18, 15.93], [7.84, 6.04, 16.69], [7.84, 8.7, 17.44], [10.08, 6.58, 18.19], [5.61, 9.21, 18.91], [7.84, 7.1, 19.67], [10.09, 4.99, 20.41], [5.6, 7.62, 21.15], [7.84, 5.5, 21.88], [7.84, 8.16, 22.65], [10.08, 6.02, 23.41], [5.6, 8.73, 24.08], [-1.12, 3.47, 10.34], [0.32, 4.7, 13.12]], "top_of_the_easiest_route_A": [[-1.12, 2.42, 0.05], [1.12, 4.51, 0.35], [1.12, 1.89, 1.45], [1.12, 1.8, 24.79], [3.36, 2.42, 0.05], [5.6, 4.51, 0.35], [5.6, 1.89, 1.45], [5.6, 1.8, 24.79], [1.12, 7.17, 0.05], [3.36, 9.26, 0.35], [3.36, 6.64, 1.45], [3.36, 6.55, 24.79], [5.6, 7.17, 0.05], [7.84, 9.26, 0.35], [7.84, 6.64, 1.45], [7.84, 6.55, 24.79], [-1.14, 4.04, 2.11], [3.34, 1.35, 2.85], [1.09, 3.48, 3.59], [1.08, 0.83, 4.36], [-1.16, 2.95, 5.08], [3.31, 0.31, 5.82], [1.06, 2.43, 6.58], [-1.19, 4.54, 7.32], [3.28, 1.9, 8.06], [1.03, 4.03, 8.8], [1.05, 1.37, 9.57], [3.28, 0.79, 11.0], [1.07, 2.98, 11.77], [3.36, 2.33, 13.09], [1.14, 0.2, 13.4], [1.23, 2.8, 14.55], [3.44, 0.71, 15.19], [-1.03, 3.37, 15.96], [1.2, 1.25, 16.69], [1.22, 3.91, 17.47], [3.44, 1.8, 18.17], [-1.05, 4.44, 18.92], [1.18, 2.32, 19.67], [3.42, 0.22, 20.41], [-1.07, 2.85, 21.15], [1.16, 0.73, 21.88], [1.15, 3.39, 22.65], [3.38, 1.26, 23.41], [-1.1, 3.97, 24.08], [3.34, 4.04, 2.11], [7.82, 1.35, 2.85], [5.57, 3.48, 3.59], [5.56, 0.82, 4.35], [3.32, 2.95, 5.08], [7.79, 0.31, 5.82], [5.54, 2.42, 6.57], [3.28, 4.53, 7.31], [7.78, 1.9, 8.06], [5.5, 4.01, 8.76], [5.53, 1.36, 9.54], [3.26, 3.5, 10.33], [7.79, 0.82, 11.03], [5.52, 2.89, 11.7], [7.86, 2.38, 13.13], [5.66, 0.3, 13.47], [5.66, 2.88, 14.49], [7.92, 0.7, 15.16], [3.47, 3.38, 15.94], [5.68, 1.26, 16.67], [5.69, 3.92, 17.43], [7.92, 1.79, 18.17], [3.44, 4.44, 18.92], [5.66, 2.33, 19.67], [7.9, 0.22, 20.41], [3.41, 2.85, 21.15], [5.64, 0.73, 21.88], [5.63, 3.4, 22.65], [7.86, 1.26, 23.4], [3.38, 3.97, 24.08], [1.1, 8.8, 2.11], [5.58, 6.1, 2.86], [3.33, 8.24, 3.59], [3.32, 5.58, 4.35], [1.07, 7.71, 5.08], [5.55, 5.07, 5.82], [3.3, 7.19, 6.57], [1.05, 9.29, 7.33], [5.52, 6.67, 8.04], [3.28, 8.79, 8.8], [3.22, 6.14, 9.52], [1.03, 8.26, 10.34], [5.34, 5.59, 10.89], [3.26, 7.72, 11.73], [5.57, 7.16, 13.1], [3.48, 4.99, 13.43], [3.41, 7.65, 14.5], [5.69, 5.48, 15.19], [1.2, 8.15, 15.94], [3.5, 6.03, 16.71], [3.44, 8.68, 17.44], [5.7, 6.56, 18.17], [1.19, 9.19, 18.92], [3.43, 7.08, 19.67], [5.66, 4.97, 20.41], [1.17, 7.61, 21.15], [3.4, 5.48, 21.88], [3.39, 8.15, 22.65], [5.62, 6.01, 23.41], [1.14, 8.73, 24.08], [5.58, 8.8, 2.11], [10.06, 6.1, 2.86], [7.81, 8.24, 3.59], [7.8, 5.58, 4.35], [5.56, 7.7, 5.07], [10.03, 5.07, 5.83], [7.78, 7.19, 6.57], [5.54, 9.29, 7.32], [10.0, 6.66, 8.06], [7.77, 8.78, 8.8], [7.74, 6.14, 9.56], [5.51, 8.29, 10.32], [9.98, 5.55, 11.0], [7.77, 7.76, 11.74], [10.08, 7.04, 13.12], [7.18, 5.08, 12.41], [7.9, 7.58, 14.51], [10.36, 5.51, 15.34], [5.69, 8.15, 15.92], [7.95, 6.0, 16.68], [7.92, 8.67, 17.43], [10.16, 6.56, 18.2], [5.67, 9.19, 18.91], [7.91, 7.08, 19.66], [10.14, 4.97, 20.42], [5.65, 7.61, 21.15], [7.88, 5.48, 21.88], [7.88, 8.15, 22.65], [10.1, 6.01, 23.41], [5.62, 8.73, 24.08], [-1.22, 3.47, 10.28], [-0.26, 4.77, 13.96]]}, "notes_on_the_results": {"doubts": ["For Ni as an interstitial, or on a site beside an interstitial W atom, at the boundary: its highest hop along [22-1] moves 4 atoms at once, by 8.2 Å in all, in a cell only 9.0 Å wide, so its barrier may depend on that width."]}, "run_times": ["search for forms and paths on the learned potential PET-MAD, 47 runs (127 to 137 atoms): 1 to 1,967 s each on 8 vCPUs (AMD EPYC, AMD EPYC 9755, Intel Xeon).", "search for forms and paths on the learned potential PET-MAD, 4 runs (135 to 137 atoms): 37 to 4,585 s each on 16 vCPUs (AMD EPYC, AMD EPYC 9755).", "r²SCAN relaxations of forms, paths and saddles in the DFT code, 69 runs (127 to 137 atoms): 208 to 7,517 s each on 16 vCPUs (AMD EPYC, Intel Xeon).", "r²SCAN single point, with a search for lower electronic states, in the DFT code, 16 runs (127 to 137 atoms): 23 to 40 s each on one H200.", "PBEsol stresses of the perfect crystal, for its lattice, in the DFT code (1 atoms): 4 s on 16 vCPUs (AMD EPYC).", "PBEsol single point, with a search for lower electronic states, in the DFT code, 10 runs (127 to 137 atoms): 16 to 29 s each on one H200.", "RPBE stresses of the perfect crystal, for its lattice, in the DFT code (1 atoms): 5 s on 16 vCPUs (AMD EPYC).", "RPBE single point, with a search for lower electronic states, in the DFT code, 3 runs (136 to 137 atoms): 20 to 28 s each on one H100.", "r²SCAN single point, with a search for lower electronic states, in the DFT code, 10 runs (127 to 137 atoms): 31 to 39 s each on one H100.", "RPBE single point, with a search for lower electronic states, in the DFT code, 10 runs (127 to 137 atoms): 15 to 24 s each on one H200.", "r²SCAN relaxations of forms, paths and saddles in the DFT code, in which at least one calculation stopped for want of memory, 4 runs: 1,085 to 2,343 s each on 16 vCPUs (AMD EPYC).", "r²SCAN relaxations of forms, paths and saddles in the DFT code, 4 runs (137 atoms): 715 to 3,224 s each on 32 vCPUs (AMD EPYC).", "r²SCAN relaxations of forms, paths and saddles in the DFT code, 48 runs (137 atoms): 14 to 93 s each on one H100.", "force constants on the learned potential PET-MAD, from which DFT's optimiser starts, 9 runs (137 atoms): 42 to 65 s each on 8 vCPUs (AMD EPYC 9755).", "PBEsol single point, with a search for lower electronic states, in the DFT code, 3 runs (128 to 137 atoms): 21 to 26 s each on one H100.", "r²SCAN single point, with a search for lower electronic states, in the DFT code, 2 runs (128 to 136 atoms): 315 to 736 s each on 16 vCPUs (AMD EPYC).", "PBEsol single point, with a search for lower electronic states, in the DFT code, 2 runs (128 to 136 atoms): 95 to 303 s each on 16 vCPUs (AMD EPYC).", "RPBE single point, with a search for lower electronic states, in the DFT code, 2 runs (128 to 136 atoms): 134 to 311 s each on 16 vCPUs (AMD EPYC).", "r²SCAN relaxations of forms, paths and saddles in the DFT code, in which at least one calculation stopped for want of memory, 8 runs: 299 to 790 s each on 8 vCPUs (AMD EPYC)."]}